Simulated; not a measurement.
{"series": "Local modes of H_i–O_i(-1) across hosts", "what_changes": "the host", "about": "These values are gathered from the members' own records, and the series may have further members that aren't given here. A pair of members is compared in the methods that have both. The methods disagree on it if two put it in opposite orders, each by more than any stated margin, and it's otherwise too close to tell if one is within that margin. Signs are counted likewise. A percentage is null where the mean size is within the margin. Agreement between methods doesn't show that they're right.", "quantities": [{"quantity": "the harmonic wavenumber of the highest local vibrational mode of the defect's light atoms and their neighbours, in cm⁻¹", "methods_and_checks": ["Plane-wave PAW DFT in VASP, by finite displacements, in cells of 64 to 224 sites. Each method relaxes the defect itself, on one fixed lattice. A mode counts as local only outside the host's phonon bands, so a defect with none may still vibrate faster than one whose mode lies in a gap between them. Another method's value is for the mode that is highest in r²SCAN, though it may not be that method's own highest. It's r²SCAN's value times their ratio, which may be from a smaller cell or fewer k-points. A small v is a vacancy. For modes of H, r²SCAN passed a check against 43 measured lines, mostly stretches, in Si, Ge, III–V and II–VI compounds and oxides. Taking the anharmonic fundamental where one is given, it was 3.3% off on average and 12% at worst, and its changes between defects in one host were 15% off, with the right sign in all 61 that were over 3%. Ten of those stretches have only a harmonic value, which was 5% too high on average. With the same anharmonic shifts, HSE06 was about 4% off (mostly too high), PBEsol 6% (mostly too low) and RPBE 3%."], "members": [{"member": "4H-SiC", "note": "In r²SCAN it lies 124% above the host's phonon bands. The light atom with the largest share is H (98%), which is nearest to Si at 1.51 Å and Si at 1.82 Å. Its form may be metastable in r²SCAN.", "r²SCAN": 2139.0, "HSE06": 2139.0, "PBEsol": 2046.0, "RPBE": 2083.0}, {"member": "Hf₀.₅Zr₀.₅O₂ in hafnia's polar orthorhombic form, with Hf and Zr in alternate (001) planes", "note": "In r²SCAN it lies 317% above the host's phonon bands. The light atom with the largest share is H (94%), which is nearest to O at 0.98 Å and Zr at 2.32 Å.", "r²SCAN": 3271.0, "HSE06": 3400.0, "PBEsol": 2949.0, "RPBE": 3116.0}, {"member": "SiGe, ordered as zinc blende (the real alloy is random)", "note": "In r²SCAN it lies 264% above the host's phonon bands. The light atom with the largest share is H (98%), which is nearest to Si at 1.60 Å.", "r²SCAN": 1513.0, "HSE06": 1537.0, "PBEsol": 1348.0, "RPBE": 1448.0}, {"member": "bixbyite In₂O₃", "note": "In r²SCAN it lies 488% above the host's phonon bands. The light atom with the largest share is H (94%), which is nearest to O at 0.97 Å.", "r²SCAN": 3693.0, "HSE06": 3769.0, "PBEsol": 3538.0, "RPBE": 3617.0}, {"member": "bixbyite Y₂O₃", "note": "In r²SCAN it lies 349% above the host's phonon bands. The light atom with the largest share is H (92%), which is nearest to O at 1.00 Å and Y at 2.12 Å.", "r²SCAN": 2781.0, "HSE06": 2864.0, "PBEsol": 2331.0, "RPBE": 2600.0}, {"member": "crystalline InGaZnO₄, with Ga and Zn ordered in rows", "note": "In r²SCAN it lies 444% above the host's phonon bands. The light atom with the largest share is H (95%), which is nearest to O at 0.96 Å.", "r²SCAN": 3792.0, "HSE06": 3849.0, "PBEsol": 3592.0, "RPBE": 3699.0}, {"member": "hexagonal La₂O₃", "note": "In r²SCAN it lies 133% above the host's phonon bands. The light atom with the largest share is H (97%), which is nearest to O at 1.16 Å and O at 1.16 Å. Its form may be metastable in r²SCAN.", "r²SCAN": 1283.0, "HSE06": 1338.0, "PBEsol": 1246.0, "RPBE": 1274.0}, {"member": "monoclinic HfO₂", "note": "In r²SCAN it lies 345% above the host's phonon bands. The light atom with the largest share is H (94%), which is nearest to O at 0.96 Å and Hf at 2.49 Å.", "r²SCAN": 3650.0, "HSE06": 3725.0, "PBEsol": 3446.0, "RPBE": 3542.0}, {"member": "monoclinic ZrO₂", "note": "In r²SCAN it lies 353% above the host's phonon bands. The light atom with the largest share is H (94%), which is nearest to O at 0.96 Å and Zr at 2.51 Å.", "r²SCAN": 3651.0, "HSE06": 3736.0, "PBEsol": 3450.0, "RPBE": 3547.0}, {"member": "polar orthorhombic HfO₂", "note": "In r²SCAN it lies 317% above the host's phonon bands. The light atom with the largest share is H (94%), which is nearest to O at 0.98 Å and Hf at 2.30 Å.", "r²SCAN": 3278.0, "HSE06": 3407.0, "PBEsol": 2948.0}, {"member": "silicon", "note": "In r²SCAN it lies 166% above the host's phonon bands. The light atom with the largest share is H (98%), which is nearest to Si at 1.63 Å.", "r²SCAN": 1379.0, "HSE06": 1351.0, "PBEsol": 1250.0, "RPBE": 1298.0}, {"member": "α-Al₂O₃", "note": "In r²SCAN it lies 246% above the host's phonon bands. The light atom with the largest share is H (94%), which is nearest to O at 0.99 Å.", "r²SCAN": 3038.0, "HSE06": 3097.0, "PBEsol": 2781.0, "RPBE": 2951.0}, {"member": "α-quartz SiO₂", "note": "In r²SCAN it lies 214% above the host's phonon bands. The light atom with the largest share is H (94%), which is nearest to O at 0.96 Å.", "r²SCAN": 3846.0, "HSE06": 3922.0, "RPBE": 3768.0}, {"member": "β-Ga₂O₃", "note": "In r²SCAN it lies 262% above the host's phonon bands. The light atom with the largest share is H (94%), which is nearest to O at 0.99 Å.", "r²SCAN": 2929.0, "HSE06": 2990.0, "PBEsol": 2757.0, "RPBE": 2904.0}], "agreement": {"margin": 10.0, "all methods": {"on_each_member's_sign": {"agree": 14, "disagree": 0}, "on_each_pair's_order": {"agree": 88, "disagree": 0, "too_close_to_tell": 3}}, "HSE06 against r²SCAN": {"on_each_member's_sign": {"agree": 14, "disagree": 0}, "on_each_pair's_order": {"agree": 89, "disagree": 0, "too_close_to_tell": 2}, "mean_difference": 62.9, "mean_absolute_difference_as_percent_of_the_mean_size": 2.3, "mean_absolute_difference_in_changes_between_members_as_percent_of_their_mean_size": 4.6}, "PBEsol against r²SCAN": {"on_each_member's_sign": {"agree": 13, "disagree": 0}, "on_each_pair's_order": {"agree": 75, "disagree": 0, "too_close_to_tell": 3}, "mean_difference": -209.0, "mean_absolute_difference_as_percent_of_the_mean_size": 7.5, "mean_absolute_difference_in_changes_between_members_as_percent_of_their_mean_size": 11.8}, "RPBE against r²SCAN": {"on_each_member's_sign": {"agree": 13, "disagree": 0}, "on_each_pair's_order": {"agree": 77, "disagree": 0, "too_close_to_tell": 1}, "mean_difference": -86.0, "mean_absolute_difference_as_percent_of_the_mean_size": 3.0, "mean_absolute_difference_in_changes_between_members_as_percent_of_their_mean_size": 4.8}}}]}